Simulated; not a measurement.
{"reaction": "Ru(PhEt)(chd) + H → Ru(cyclo[C(CH2CH2)CHCHCHCHCH])(chd) + H2", "what": "Abstraction in the gas: H takes H from C.", "abbreviations": {"PhEt": "ethylbenzene, C8H10", "chd": "1,3-cyclohexadiene, C6H8"}, "about": "One reaction of two uncharged molecules in the gas. The first is a precursor for atomic layer or chemical vapour deposition, a fragment of one or the product of its earlier exchanges, and the other a co-reactant, etchant, by-product or radical that it may meet. Such reactions run where doses overlap, and are only analogues of those on a surface. The reaction was listed by rule, so the same pair may react faster in another way, and its molecules may never have been made. Each is taken as a monomer, though some, such as BH3 and many of Al's, dimerise. Formulas show which atoms are joined, and no multiple bonds.", "method": {"program": "PySCF 2.15.1, in Gaussian basis sets with density fitting. Elements beyond Kr have scalar-relativistic core potentials, and lighter ones no relativity.", "search": "The learned potential OrbMol-v2 searched each molecule's shapes, conformers and spins. It sought the path from random guesses with the bonds half made, and by drawing the free molecules together, and followed each saddle down on both sides. Isomers of one complex are taken to interconvert freely.", "structures": "The lowest few forms of each molecule and the lowest path's saddles were relaxed in ωB97X-D3(BJ), in def2-TZVP with def2-SVP on C and H. So were that path's intermediates, and the reactants' complex and the deepest one where the potential binds them by over 34 kJ/mol, in one whole spin. That functional also gave the harmonic vibrations (by finite differences), the dipoles, the Mayer bond orders and the Hirshfeld charges, whose free atoms are spherical, spin-restricted Hartree–Fock ones.", "energies": "Single points on those structures in def2-TZVPD, with no counterpoise correction. ωB97M-V is the main method, and each molecule has the spin that is lowest in it. Open shells are unrestricted, and so is a singlet saddle, pair's complex or molecule with a partly filled d shell, where ωB97X-D3(BJ) finds that lower. Those states were tested for stability only in that functional, from which the others start. The d⁰ molecules of Cr, Ru and Os were tested too, unless a doubt says otherwise, but are taken as open shells only where all four functionals prefer that by 8 kJ/mol or more, since exact exchange favours it. Other singlet molecules are restricted and untested. r²SCAN has no exact exchange, and usually puts barriers too low. Spin–orbit coupling is left out, but for the levels of free O, OH and halogen atoms, which are from separate first-order PBE0 runs in our DFT code.", "thermal_terms": "Ideal gases at 1 bar, of rigid rotors with unscaled harmonic vibrations, each in one conformer. The entropy of modes under about 100 cm⁻¹ is damped by Grimme's formula. All the methods share these terms.", "rates": "Transition-state theory from the free reactants over each saddle, with Eckart's tunnelling. That is in series with their meeting, as hard spheres 5 Å across, and with the products' parting, by detailed balance with such a meeting (or for a single product, with its falling apart at kT/h). They're forward rates, in the limit of high pressure, with any complex in a steady state. An error of 10 kJ/mol changes one eightfold at 300 °C. The shared entropies' error can be tenfold too, and isn't in the spread."}, "known_errors": ["Against measurements on small molecules, ωB97M-V missed three of our five marks. Its reaction enthalpies are off by 7 kJ/mol on average (8%) in 27 cases with no transition metal, which passed, and by 20 (24%) in 14 with one, which missed. Its 16 rates of abstraction are off threefold on average, which passed. Its 12 other rates are off twentyfold, and their changes between like cases by 106%, which missed. The worst are its only two of transition metals: Ti(NMe2)4 with NH3 is ten million times too slow, for no known reason, and Fe(CO)4 with H2, which changes spin, 20,000 times too fast. Its 20 activation energies are off by 7 kJ/mol (42%), which missed. In that order CCSD(T), which lacks that Ti case, is off by 6%, 16%, elevenfold, eightfold and 21%. Four more cases have no calculated rate. Nearly all the rates are of silanes and germanes, and none is of Mo, W, Ru, Rh or Ir, nor of an exchange between centres, a silylation, an addition to an oxo or a transfer of O.", "In 47 random cases with a rate, most of them small, a separate search from other random starts gave one over ten times higher in 1 (2%), by 300,000 times, and over ten times lower in 2.", "DFT refines only the potential's lowest saddle for a stage, unless that fails. "], "molecules": {"Ru(PhEt)(chd)": {"spin": "singlet", "reacting_bonds": ["C–H 1.10 Å, order 0.97"], "charges_e": ["Ru +0.32", "C -0.12"], "dipole_D": 2.2, "symmetry_number": 1}, "H": {"spin": "doublet", "dipole_D": 0.0, "symmetry_number": 1}, "Ru(cyclo[C(CH2CH2)CHCHCHCHCH])(chd)": {"spin": "doublet", "charges_e": ["Ru +0.32"], "dipole_D": 2.19, "symmetry_number": 1}, "H2": {"spin": "singlet", "reacting_bonds": ["H–H 0.76 Å, order 1.00"], "dipole_D": 0.0, "symmetry_number": 2}}, "reaction_enthalpy_at_298_K_kJ_mol": {"ωB97M-V": -8.9, "PW6B95-D3(BJ)": -12.4, "PBE0-D3(BJ)": -7.1, "r²SCAN-D4": -26.3, "range": "19.2 kJ/mol, 140% of their mean size", "signs": "agree"}, "of_which_zero_point_kJ_mol": -12.7, "reaction_entropy_at_298_K_J_mol_K": 21.0, "ωB97M-V_reaction_free_energy_at_1_bar_kJ_mol": {"100 °C": -17.0, "200 °C": -19.8, "300 °C": -22.8, "400 °C": -26.0}, "paths": [{"whole_spin": "doublet", "tries": 224, "path": "The lowest found. A lower one may exist.", "stages": [{"saddle_between": "the reactants' complex and the products' complex, by descents on the potential, whose saddle is like this one", "imaginary_mode_cm-1": "1343i", "enthalpy_over_the_free_reactants_at_298_K_kJ_mol": {"ωB97M-V": 39.5, "PW6B95-D3(BJ)": 30.5, "PBE0-D3(BJ)": 26.7, "r²SCAN-D4": 9.4, "range": "30.1 kJ/mol, 113% of their mean size", "signs": "agree"}, "of_which_zero_point_kJ_mol": -6.9, "entropy_at_298_K_J_mol_K": -93.3, "parting": ["C–H 1.40 Å, order 0.43"], "forming": ["H–H 0.92 Å, order 0.57"], "charge_on_the_first_reactants_atoms_e": 0.03, "spin_on_them": 0.61, "structure_Å": "Ru 0.00 0.00 0.00; C 0.71 -3.24 -3.24; H 1.74 -3.05 -3.59; H -0.04 -2.98 -4.00; H 0.65 -4.63 -3.22; C 0.40 -2.78 -1.84; H -0.59 -3.13 -1.53; H 1.13 -3.21 -1.13; C 0.44 -1.27 -1.73; C 1.64 -0.60 -1.36; H 2.53 -1.20 -1.13; C 1.66 0.81 -1.19; H 2.57 1.30 -0.85; C 0.50 1.58 -1.48; H 0.50 2.66 -1.34; C -0.69 0.91 -1.87; H -1.61 1.50 -2.02; C -0.74 -0.50 -2.00; H -1.67 -1.00 -2.27; C 0.47 -0.50 2.00; H 1.50 -0.65 2.33; C -0.14 0.79 1.96; H 0.40 1.69 2.25; C -1.45 0.79 1.35; H -1.86 1.78 1.13; C -2.48 -0.25 1.77; H -2.91 0.01 2.75; H -3.31 -0.23 1.04; C -1.83 -1.64 1.80; H -1.93 -2.11 2.80; H -2.32 -2.32 1.09; C -0.35 -1.54 1.43; H 0.15 -2.50 1.27; H 0.60 -5.55 -3.15"}]}], "rates": {"°C": [100, 200, 300, 400], "log10_rate_constant_cm3_per_molecule_and_s": {"ωB97M-V": [-16.3, -15.2, -14.4, -13.8], "PW6B95-D3(BJ)": [-15.0, -14.2, -13.6, -13.1], "PBE0-D3(BJ)": [-14.5, -13.8, -13.2, -12.8], "r²SCAN-D4": [-12.2, -11.9, -11.7, -11.5], "range": [4.1, 3.3, 2.7, 2.3]}, "ωB97M-V_log10_chance_per_collision": [-7.6, -6.6, -5.8, -5.3], "ωB97M-V_limited_at_300_°C_by": "a saddle", "ωB97M-V_tunnelling_factor_at_the_highest_saddle": [3.6, 2.2, 1.7, 1.5]}, "run_times": ["search over shapes, conformers and spins, with the learned potential OrbMol-v2, 2 runs (32 to 33 atoms): 204 to 227 s each on 16 vCPUs (AMD EPYC).", "ωB97X-D3(BJ) relaxations and vibrations, and single points in four functionals, in PySCF, 2 runs (32 to 33 atoms): 4,570 to 7,515 s each on 16 vCPUs (AMD EPYC, Intel Xeon).", "ωB97X-D3(BJ) relaxations and vibrations, and single points in four functionals, in PySCF, 2 runs (1 to 2 atoms): 3 to 8 s each on 4 vCPUs (AMD EPYC).", "search over shapes, conformers and spins, with the learned potential OrbMol-v2 (2 atoms): 12 s on 4 vCPUs (Intel Xeon).", "search for a reaction's path, with the learned potential OrbMol-v2, 2 runs (34 atoms): 1,392 to 1,673 s each on 16 vCPUs (AMD EPYC).", "ωB97X-D3(BJ) saddle search and vibrations, and single points in four functionals, in PySCF (34 atoms): 6,927 s on 16 vCPUs (AMD EPYC).", "ωB97X-D3(BJ) relaxation of a complex, its vibrations, and single points in four functionals, in PySCF (34 atoms): 8,478 s on 16 vCPUs (AMD EPYC)."]}